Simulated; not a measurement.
{"formula": "Hf4O", "space_group": "R-3", "property": "orbital make-up of the electronic states", "method": {"name": "r²SCAN, with Löwdin's projections of the states", "program": "our DFT code", "known_error": "In our tests on 61 crystals, our DFT code and VASP agreed within 0.05 eV on a centre and 1 point on a share nine times in ten, but another choice of orbitals often changes a share by 10 to 60% of itself, and typically moves a centre by 0.1 eV, or by 0.3 for an early metal's d and 0.7 for a metal's p."}, "notes": ["Our DFT code projects the states on free atoms' orbitals, made orthogonal by Löwdin's method, and our own script averages over energy, so counts and shares are approximate.", "A shell's centre is the mean energy of the middle 80% of its filled states, over all its element's atoms, and its marks are the means around their 10% and 90% points. Its count includes its share of the bonds, so a formally empty shell has one too.", "What a shell has below the lowest energy that is counted, as in the 2s bands of N, O and F, is left out, so its count can be short.", "Energies are from the Fermi level, and states are counted down to −12 eV. A shell may have gaps between its marks, so its centre is a mean and needn't be a level. Weight in a distant band can pull a mark far out, and the centre too.", "Densities of states are of both spins, and are converged to about 5%, except beside narrow peaks and in dips. Those at the Fermi level are averaged over about 0.1 eV, so beside a steep edge they take in its tail.", "The rest of the states lies in shells that aren't named, such as most elements' outer s, or in no orbital, as between the atoms. Most metals' empty p shells aren't projected on, so their neighbours' counts and shares take in part of that weight.", "These states are calculated without spin–orbit coupling, which would split Hf 5d."], "values": {"filled_shells": {"Hf 5d": {"electrons_per_atom": 2.9, "centre_eV": -1.91, "lower_mark_eV": -5.5, "upper_mark_eV": -0.6}, "O 2p": {"electrons_per_atom": 4.8, "centre_eV": -7.67, "lower_mark_eV": -8.3, "upper_mark_eV": -5.6}}, "states_at_the_fermi_level_per_eV_per_atom": 0.23, "mean_states_per_eV_per_atom_in_ranges_from_the_fermi_level": {"−1.5 to 0 eV": 0.7, "−0.3 to 0 eV": 0.24, "0 to 0.3 eV": 0.5, "0 to 1.5 eV": 0.82}, "shares_at_the_fermi_level_percent": {"Hf 5d": 91, "O 2p": 1, "the rest": 8}, "states_at_the_fermi_level_per_eV_per_atom_of_its_element": {"Hf 5d": 0.26, "O 2p": 0.015}}, "structure": {"cell": {"a": 5.564, "c": 30.55}, "sites": [["Hf", "18f", 0.0013, 0.3354, 0.8738], ["Hf", "18f", 0.0016, 0.3388, 0.3745], ["O", "3a", 0, 0, 0], ["O", "6c", 0, 0, 0.2498]], "relaxed_in": "r²SCAN", "starting_structure": "a guess, made by putting other elements into another crystal's structure, and relaxing or resizing it with learned potentials"}, "ground_state": {"method": "r²SCAN", "program": "our DFT code", "energy_above_hull_meV_per_atom": 3, "magnetic_order": "none"}, "notes_on_the_results": {"notes": ["Within 1.5 eV of the Fermi level the density of states, per eV and atom and averaged over about 0.1 eV, is highest (1.16) at +0.55 eV. Within 1.5 eV of the Fermi level it is lowest (0.20) at −0.05 eV."]}, "run_times": {"this_property": ["Our DFT code, r²SCAN single point with density of states (15 atoms, 8×8×8 k-mesh, 14×14×14 k-mesh for the density of states): 4.7 min on 16 vCPUs (Intel Xeon)."]}}